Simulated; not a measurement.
{"formula": "FrAuH2", "space_group": "R-3m", "property": "relaxed structure and formation energy", "method": {"name": "r²SCAN+rVV10", "program": "dft", "known_error": "On compounds with a large volume per atom in our tests, it missed measured formation enthalpies by 0.06 eV per atom and volumes by 1.7% on average."}, "notes": ["The values with spin–orbit coupling rest on a further run, with no atom moved. All the others leave it out.", "The hull is built from a list of measured and predicted phases of these elements, in the same method. Most of those were relaxed by a learned potential and then loosely by DFT, which in a few left the potential's cell as it was.", "The formation energy leaves out zero-point energy, which matters with so much hydrogen.", "The formation energy is relative to bcc Fr (a calculated form, as the solid has never been made), fcc Au and H₂ molecules.", "Nearly all the compounds of Fr from which the hull is built are copies of like elements' compounds, so a missing competing phase is likelier than usual.", "Francium has no stable isotope, so this crystal is radioactive.", "The gap in r²SCAN+rVV10 is typically 20 to 30% too narrow, by our tests.", "With spin–orbit coupling a gap in r²SCAN+rVV10 is usually too narrow, so it needn't be nearer the real one than the gap without."], "caution": "Some of these results are doubtful; see the notes after them.", "values": {"formation_energy_eV_per_atom": -0.263, "energy_above_hull_meV_per_atom": 0, "band_gap_eV": 3.54, "gap_is_direct": false, "least_direct_gap_eV": 3.83, "density_g_per_cm3": 7.58, "volume_Å3_per_atom": 23.11, "magnetic_order": "none", "formation_energy_with_spin_orbit_eV_per_atom": -0.263, "band_gap_with_spin_orbit_eV": 3.4, "least_direct_gap_with_spin_orbit_eV": 3.52, "dimensions_of_bonding": 3, "is_polar": false, "nearest_neighbours_Å": {"Au–H": 1.64, "Fr–H": 3.07}, "neighbours": {"Fr": "8 H (2 at 3.07 and 6 at 3.37 Å) [FrH₈ hexagonal bipyramid]", "Au": "2 H at 1.64 Å (180° apart)", "H": "1 Au at 1.64 Å and 4 Fr (1 at 3.07 and 3 at 3.37 Å)"}, "shortest_distances_of_other_pairs_Å": {"Fr–Au": 3.71}, "lowest_mixture_of_other_formulas": [{"formula": "FrAuH3", "space_group": "I4/mmm", "share_of_atoms": 0.603, "formation_energy_eV_per_atom": -0.228, "structure_is_by_analogy": true}, {"formula": "Fr3Au2H4", "space_group": "Immm", "share_of_atoms": 0.31, "formation_energy_eV_per_atom": -0.267, "structure_is_by_analogy": true}, {"formula": "Fr3Au7", "space_group": "Cmmm", "share_of_atoms": 0.086, "formation_energy_eV_per_atom": -0.242, "structure_is_by_analogy": true}], "energy_above_that_mixture_meV_per_atom": -22}, "structure": {"cell": {"a": 5.83, "c": 9.422}, "sites": [["Fr", "3a", 0, 0, 0], ["Au", "3b", 0, 0, 0.5], ["H", "6c", 0, 0, 0.326]], "relaxed_in": "r²SCAN+rVV10", "before_relaxation": {"source": "a guess, made by putting other elements into another crystal's structure, with its cell estimated from like compounds, by learned potentials and a fit to DFT's volumes", "space_group": "R-3m", "cell": {"a": 5.225, "c": 14.568}, "sites": [["Fr", "3a", 0, 0, 0], ["Au", "3b", 0, 0, 0.5], ["H", "6c", 0, 0, 0.3856]]}}, "notes_on_the_results": {"notes": ["DFT reaches this structure both by itself and after a learned potential has taken the relaxation's first steps. No distortion of lower symmetry was looked for, except any that an order of spins or orbitals brings, so the crystal may be unstable against one.", "The crystal's relaxation moved far from the starting structure.", "No moments survive from a start with parallel spins.", "The band gap is indirect, from a point near k = (0, 0, 0.78) to a point near k = (0.3, 0.3, 0). The least direct gap lies at the zone-boundary point k = (0, 0, 1.5). Here k is in the reciprocal axes of the conventional cell."]}, "run_times": {"relaxation_and_ground_state": ["The learned potential PET-MAD, first guess at the structure, which DFT may not use (4 atoms): 10 s on 4 vCPUs (AMD EPYC).", "r²SCAN+rVV10 single point, 4 runs (4 atoms): from 6 s (500 k-points) to 27 s (108 k-points, spin-polarised) on 4 vCPUs, summing to 59 s.", "r²SCAN+rVV10 relaxation, 4 runs (4 atoms): from 4 s (80 k-points, 2 steps) to 53 s (4×4×4 k-mesh, 16 steps) on 4 vCPUs, summing to 1.8 min.", "r²SCAN+rVV10 single point with band energies, 2 runs (4 atoms, 108 k-points): 5 s (bands at 39 k-points) and 10 s (bands at 103 k-points) on 4 vCPUs (Intel Xeon).", "r²SCAN+rVV10+SOC single point with band energies (4 atoms, 80 k-points, bands at 10 k-points): 13 s on 4 vCPUs (AMD EPYC).", "r²SCAN+rVV10+SOC single point with band energies (4 atoms, 80 k-points, with a search for the band edges over many further k-points): 41 s on 16 vCPUs (Intel Xeon).", "Together these used 25 vCPU-minutes."]}}